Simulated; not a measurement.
{"formula": "CaAu3Al2", "space_group": "Pnma", "property": "orbital make-up of the electronic states", "method": {"name": "r²SCAN, with Löwdin's projections of the states", "program": "our DFT code", "known_error": "In our tests on 61 crystals, our DFT code and VASP agreed within 0.05 eV on a centre and 1 point on a share nine times in ten, but another choice of orbitals often changes a share by 10 to 60% of itself, and typically moves a centre by 0.1 eV, or by 0.3 for an early metal's d and 0.7 for a metal's p."}, "notes": ["Our DFT code projects the states on free atoms' orbitals, made orthogonal by Löwdin's method, and our own script averages over energy, so counts and shares are approximate.", "A shell's centre is the mean energy of the middle 80% of its filled states, over all its element's atoms, and its marks are the means around their 10% and 90% points. Its count includes its share of the bonds, so a formally empty shell has one too.", "Energies are from the Fermi level, and states are counted down to −12 eV, or −17 for Al 3p. A shell may have gaps between its marks, so its centre is a mean and needn't be a level. Weight in a distant band can pull a mark far out, and the centre too.", "Densities of states are of both spins, and are converged to about 5%, except beside narrow peaks and in dips. Those at the Fermi level are averaged over about 0.1 eV, so beside a steep edge they take in its tail.", "The rest of the states lies in shells that aren't named, such as most elements' outer s, or in no orbital, as between the atoms. Most metals' empty p shells aren't projected on, so their neighbours' counts and shares take in part of that weight.", "The empty d shell of Ca is projected on for the shares, and not for the counts.", "The d shell of Ca is wide enough to take in part of the neighbours' states, so its weight at the Fermi level can be too high.", "These states are calculated without spin–orbit coupling, which would split Au 5d."], "values": {"filled_shells": {"Au 5d": {"electrons_per_atom": 9.7, "centre_eV": -5.26, "lower_mark_eV": -6.7, "upper_mark_eV": -3.8}, "Al 3p": {"electrons_per_atom": 2.7, "centre_eV": -3.78, "lower_mark_eV": -7.8, "upper_mark_eV": -0.5}}, "states_at_the_fermi_level_per_eV_per_atom": 0.37, "mean_states_per_eV_per_atom_in_ranges_from_the_fermi_level": {"−1.5 to 0 eV": 0.32, "−0.3 to 0 eV": 0.36, "0 to 0.3 eV": 0.41, "0 to 1.5 eV": 0.26}, "shares_at_the_fermi_level_percent": {"Al 3p": 37, "Ca 3d": 19, "Au 5d": 10, "the rest": 34}, "states_at_the_fermi_level_per_eV_per_atom_of_its_element": {"Ca 3d": 0.42, "Au 5d": 0.072, "Al 3p": 0.41}}, "structure": {"cell": {"a": 12.999, "b": 5.449, "c": 6.785}, "sites": [["Ca", "4c", 0.0921, 0.25, 0.1775], ["Au", "4c", 0.2756, 0.25, 0.8807], ["Au", "4c", 0.319, 0.25, 0.4778], ["Au", "4c", 0.4891, 0.25, 0.9073], ["Al", "8d", 0.1472, 0.5, 0.6674]], "relaxed_in": "r²SCAN", "starting_structure": "a guess, made by putting other elements into another crystal's structure, and relaxing or resizing it with learned potentials"}, "ground_state": {"method": "r²SCAN", "program": "our DFT code", "energy_above_hull_meV_per_atom": 8, "magnetic_order": "none"}, "notes_on_the_results": {"notes": ["Within 1.5 eV of the Fermi level the density of states, per eV and atom and averaged over about 0.1 eV, is highest (0.41) at +0.10 eV. Within 1.5 eV of the Fermi level it is lowest (0.13) at +1.10 eV."]}, "run_times": {"this_property": ["Our DFT code, r²SCAN single point with density of states, 2 runs (24 atoms, 126 k-points, 600-point k-mesh for the density of states): 72 s to 1.9 min each on 16 vCPUs.", "Of these, the runs added for the analysis of the shells (methods run: r²SCAN) used 19 vCPU-minutes.", "Of these, the runs added for the analysis of the Fermi level (methods run: r²SCAN) used 31 vCPU-minutes.", "A calculation may also rest on runs that weren't added for it."]}}